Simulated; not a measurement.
{"series": "Pairs of S on a site of C with a defect on a site of C in 4H-SiC, at the charge 0", "what_changes": "the partner", "about": "These values are gathered from the members' own records, and the series may have further members that aren't given here. A pair of members is compared in the methods that have both. The methods disagree on it if two put it in opposite orders, each by more than any stated margin, and it's otherwise too close to tell if one is within that margin. Signs are counted likewise. A percentage is null where the mean size is within the margin. Agreement between methods doesn't show that they're right.", "quantities": [{"quantity": "the relaxation volume, in Å³", "methods_and_checks": ["Plane-wave PAW DFT, from supercells' stresses, with each method on its own lattice. Against measurements, and as a share of their mean size, HSE06 missed the volumes of 12 dopants in Si, Ge, GaAs and diamond by 20% on average, the pressure shifts of 16 levels in Si, Ge, GaAs and InP by 19%, and the traceless dipoles of 6 defects in Si and diamond by 26%, with every clear sign right. Most of those levels' shifts are largely the band's own. No other host was checked, and so no oxide or nitride."], "members": [{"member": "B on a site of C", "HSE06": 14.9, "DD-r²SCAN": 15.0, "r²SCAN": 15.2}, {"member": "N on a site of C", "HSE06": 9.7, "DD-r²SCAN": 9.7, "r²SCAN": 9.8}, {"member": "O on a site of C", "HSE06": 14.4, "DD-r²SCAN": 14.7, "r²SCAN": 14.9}, {"member": "a vacancy of C", "HSE06": 7.9, "DD-r²SCAN": 8.4, "r²SCAN": 8.6}], "agreement": {"margin": 0.7, "all methods": {"on_each_member's_sign": {"agree": 4, "disagree": 0}, "on_each_pair's_order": {"agree": 5, "disagree": 0, "too_close_to_tell": 1}}, "DD-r²SCAN against HSE06": {"on_each_member's_sign": {"agree": 4, "disagree": 0}, "on_each_pair's_order": {"agree": 5, "disagree": 0, "too_close_to_tell": 1}, "mean_difference": 0.225, "mean_absolute_difference_as_percent_of_the_mean_size": 1.9, "mean_absolute_difference_in_changes_between_members_as_percent_of_their_mean_size": 6.6}, "r²SCAN against HSE06": {"on_each_member's_sign": {"agree": 4, "disagree": 0}, "on_each_pair's_order": {"agree": 5, "disagree": 0, "too_close_to_tell": 1}, "mean_difference": 0.4, "mean_absolute_difference_as_percent_of_the_mean_size": 3.4, "mean_absolute_difference_in_changes_between_members_as_percent_of_their_mean_size": 7.8}}}]}